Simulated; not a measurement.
{"formula": "MgPt4P6", "space_group": "C2/c", "property": "Bader charges", "method": {"name": "r²SCAN, with Bader's analysis of the density", "program": "our DFT code", "known_error": "In our tests on over 100 crystals, our DFT code's and VASP's mean charges of an element differed by 0.01 e in the median, and by about 0.3 e at most, in perchlorates, where our DFT code's match a calculation with all the electrons."}, "notes": ["Sites are numbered by element in the order of the structure's list, and are given only where an element's atoms differ by 0.05 e or more.", "A Bader charge is not an oxidation state: in a salt it's usually smaller, and in an alloy it also counts how the atoms share the space.", "Our own script averages the atoms' charges, and gives any maximum of the density on a bond between two like atoms of a non-metal or metalloid to those atoms.", "Electrons between the atoms, as in an electride, count as an atom's unless the density has a maximum there.", "The values leave out spin–orbit coupling."], "values": {"mean_charges_e": {"Mg": 1.65, "Pt": -0.5, "P": 0.06}, "charges_of_unlike_sites_e": {"Pt1": -0.58, "Pt2": -0.2, "Pt3": -0.61}, "mean_basin_volumes_Å3": {"Mg": 7.0, "Pt": 21.7, "P": 15.0}}, "structure": {"cell": {"a": 8.091, "b": 7.957, "c": 11.428, "beta": 90.99}, "sites": [["Mg", "4e", 0, 0.0897, 0.25], ["Pt", "4a", 0, 0, 0], ["Pt", "4b", 0, 0.5, 0], ["Pt", "8f", 0.2204, 0.214, 0.7499], ["P", "8f", 0.1109, 0.4823, 0.6952], ["P", "8f", 0.1375, 0.2463, 0.9476], ["P", "8f", 0.2478, 0.3629, 0.4458]], "relaxed_in": "r²SCAN", "starting_structure": "a guess, made by putting other elements into another crystal's structure, and relaxing or resizing it with learned potentials"}, "ground_state": {"method": "r²SCAN", "program": "our DFT code", "energy_above_hull_meV_per_atom": 35, "magnetic_order": "none"}, "run_times": {"this_property": ["Our DFT code, r²SCAN single point with Bader charges (22 atoms, 240 k-points): 27 s on 16 vCPUs (AMD EPYC)."]}}